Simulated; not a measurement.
{"series": "Thermal ALD from TiF4 and AlCl3 and then H2", "what_changes": "the film or its face", "about": "These values are gathered from the members' own records, and the series may have further members that aren't given here. A pair of members is compared in the methods that have both. The methods disagree on it if two put it in opposite orders, each by more than any stated margin, and it's otherwise too close to tell if one is within that margin. Signs are counted likewise. A percentage is null where the mean size is within the margin. Agreement between methods doesn't show that they're right.", "quantities": [{"quantity": "the width of the film's window of self-limited growth up to 400 °C, in K (25 for each temperature in it)", "methods_and_checks": ["Our own mean-field simulations of thermal ALD on one face of the film, every 25 °C from 50 to 650 °C, with rate constants from plane-wave DFT: rev-vdW-DF2's structures and vibrations, and each functional's single points. Doses are 10 Pa of the precursor for 2 s and 100 Pa of each co-reactant for 10 s. optB88-vdW is close kin to rev-vdW-DF2, and RPBE has no dispersion, which can give a molecule a false barrier to landing. The model has only the film's own surface and buries free carbon only where a quantity says so, so it can miss the decomposition that ends a real window. It assumes that by-products never return, so that an uphill cycle can run, that a dose of Si or B limits itself, and that just one layer of a compound film can react in a cycle, and mixes freely. It also assumes that H and a co-reactant's own species don't crowd the precursor's, though in DFT's layers they do. Many windows rest on that, so a note gives rev-vdW-DF2's value with shared crowding where it differs. Each cycle has its own list of steps, whose choice can change a carbon-bearing precursor's growth hundreds of times, and decide whether there is any. A full layer can jam, since a step's products need their whole size in it, which can give a false lack of growth. Growth can be very sensitive to those sizes: making one residue 7% smaller cut one cycle's a hundredfold, and giving fragments that differ only in H their own sizes, in place of one, moved some onsets by over 200 K, in several functionals alike. Growth counts as the film's where it's near its composition, the precursor doesn't go on depositing with its residues, and no one foreign solid stays favoured, with over one atom a nm² of its foreign elements on the face, through all the doses (in unlimited growth, the precursor's) of the last cycle, or of most of the last ones where they swing. One usually is after some dose, so a real film may be impure. Growth doesn't count as self-limited where a longer dose of the precursor, or of a co-reactant with Al or Zn, was found to raise the deposit steeply, to several layers. All four functionals put every checked deposition from a halide, a carbonyl or RuO4 too far uphill, by about half of its enthalpy's mean size, so a lack of growth, or etching, may be false even where they agree. This model missed our pass mark against published processes (70% of each outcome right, and temperatures within 50 K, better than guessing their median and 75% in order). So did an earlier version, whose cases guided its changes. It ran at its own doses, on flat faces, and is fitted to no case, but wasn't built blind to any. Growth counted, self-limited or not, at any temperature that the paper tried, unless one foreign solid stayed favoured. The figures are rev-vdW-DF2's. Its new cases are too few for a pass. Of 6 processes that grew the metal, it grew it in 3, but all of those are just old cases with one more dose. In 6 that grew an oxide or a nitride, it grew no metal, but nothing else either. For 7 precursors, its temperatures of decomposition were a mean 219 K from the published ones (42% of the absolute temperature; +162 K with its sign), or 120 K (23%; +40 K) if their carbon can become graphite, against 85 K for guessing their median. Many of the published ones are only upper bounds, and one is disputed. On the old cases, which are no test of the changes, it grew the metal in 19 of the 24 that did (RPBE in 4, and rev-vdW-DF2 in 2 if every adsorbate crowds every other), and wrongly in 3 of the 11 that didn't. It was off by 78 K (16%; +58 K) in 18 lowest reported temperatures of growth, against 47 K for guessing, and by 267 K (50%; +255 K) in 8 of decomposition, or 126 K (24%; +37 K) with graphite, against 86 K. Temperatures outside 50 to 650 °C count as those ends, and without graphite 9 of the 15 precursors didn't decompose below 650 °C. Most of the processes that grew the metal burn the ligands of Ru, Rh or Ir, and none confirms the model's growth from a chloride, or of a silicide or an aluminide. The model also missed our pass mark on published processes for Co, Cu, Ni, Pt, W and four nitrides, with no silicide or aluminide among them. They were listed beforehand, but the model was then changed after runs on closely related cycles, and a few weren't calculated. In rev-vdW-DF2 it grew the metal in 13 of 15 that did (7 if every adsorbate crowds every other, and 4 in RPBE), though two of those were only a Cu precursor's own decomposition. The count stayed at 13 until more of nitrogen's steps were added, which made it 14, but that came after these results had been seen, so the gain is no test. It grew the metal in just 2 of 12 more that had been set aside as poorer tests. It grew a conducting nitride in 2 of 10 that did, and only from 450 °C. Of 28 that gave an oxide, another nitride or nothing, it wrongly grew the conductor in 11 (4 with that crowding), and nothing in 14. With O₂ or O₃ as the only co-reactant, all 12 processes of Co, Cu, Ni and W really gave oxides, but it gave the metal in 7. It was off by a mean 122 K (23% of the absolute temperature; +89 K with its sign) in 11 lowest reported temperatures of growth, most of all on the nitrides, against 79 K for guessing their median. In 11 temperatures of decomposition, many only bounds and none on Cu or Ni, it was off by 264 K (51%; +264 K), or 135 K (26%; +84 K) with graphite, against 66 K. Those figures count as 650 °C the 2 that didn't grow below that, and the 7 that didn't decompose (1 with graphite)."], "members": [{"member": "Al₃Ti(110)", "note": "AlCl2F or AlClF2 or AlF or AlF3 or TiF3 leaves as fast as its vapour pressure in the model allows at 125 and 275 to 450 °C in rev-vdW-DF2; 200 to 250 and 350 to 625 °C in r²SCAN+rVV10; 150 to 200 and 300 to 450 °C in optB88-vdW; 150 °C in RPBE. That rate is an upper bound, and the pressure can be several powers of ten off, so any etching, onset or end of growth there is unsure. In rev-vdW-DF2 at 200 to 225 and 325 to 400 °C a dose converts or removes nearly all of the main solid in the one layer within reach, so with a deeper reach it might go on. Near or below the simulated amounts of Cl*, DFT's layers rebuild the face or react, so their saturation is unsure, and a real face may go on reacting.", "rev-vdW-DF2": 0.0, "r²SCAN+rVV10": 0.0, "optB88-vdW": 0.0, "RPBE": 0.0}, {"member": "γ-TiAl(110)", "note": "AlCl2F or AlClF2 or AlF or AlF3 or TiF3 leaves as fast as its vapour pressure in the model allows at 125 and 275 to 450 °C in rev-vdW-DF2; 200 and 350 to 625 °C in r²SCAN+rVV10; 150 to 200 and 300 to 475 °C in optB88-vdW; 75 °C in RPBE. That rate is an upper bound, and the pressure can be several powers of ten off, so any etching, onset or end of growth there is unsure. In rev-vdW-DF2 at 325 to 400 °C a dose converts or removes nearly all of the main solid in the one layer within reach, so with a deeper reach it might go on. Near or below the simulated amounts of Cl*, DFT's layers rebuild the face or react, so their saturation is unsure, and a real face may go on reacting.", "rev-vdW-DF2": 0.0, "r²SCAN+rVV10": 0.0, "optB88-vdW": 0.0, "RPBE": 0.0}], "agreement": {"margin": 25.0, "all methods but RPBE": {"on_each_member's_sign": {"agree": 0, "disagree": 0, "too_close_to_tell": 2}, "on_each_pair's_order": {"agree": 0, "disagree": 0, "too_close_to_tell": 1}}, "all methods": {"on_each_member's_sign": {"agree": 0, "disagree": 0, "too_close_to_tell": 2}, "on_each_pair's_order": {"agree": 0, "disagree": 0, "too_close_to_tell": 1}}, "r²SCAN+rVV10 against rev-vdW-DF2": {"on_each_member's_sign": {"agree": 0, "disagree": 0, "too_close_to_tell": 2}, "on_each_pair's_order": {"agree": 0, "disagree": 0, "too_close_to_tell": 1}, "mean_difference": 0.0, "mean_absolute_difference_as_percent_of_the_mean_size": null, "mean_absolute_difference_in_changes_between_members_as_percent_of_their_mean_size": null}, "optB88-vdW against rev-vdW-DF2": {"on_each_member's_sign": {"agree": 0, "disagree": 0, "too_close_to_tell": 2}, "on_each_pair's_order": {"agree": 0, "disagree": 0, "too_close_to_tell": 1}, "mean_difference": 0.0, "mean_absolute_difference_as_percent_of_the_mean_size": null, "mean_absolute_difference_in_changes_between_members_as_percent_of_their_mean_size": null}, "RPBE against rev-vdW-DF2": {"on_each_member's_sign": {"agree": 0, "disagree": 0, "too_close_to_tell": 2}, "on_each_pair's_order": {"agree": 0, "disagree": 0, "too_close_to_tell": 1}, "mean_difference": 0.0, "mean_absolute_difference_as_percent_of_the_mean_size": null, "mean_absolute_difference_in_changes_between_members_as_percent_of_their_mean_size": null}}}]}